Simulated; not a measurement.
{"subject": "Diffusion of Al along the Σ3 (112)[1-10] symmetric tilt boundary of Cu (fcc)", "series": ["Solutes and the host's own atoms diffusing along the Σ3 (112)[1-10] symmetric tilt boundary of Cu (fcc), in which the moving element changes", "Diffusion of Al along grain boundaries of Cu (fcc), in which the boundary changes", "Diffusion of Al along the Σ3 (112)[1-10] symmetric tilt boundary of metals, in which the host changes"], "method": "Plane-wave PAW r²SCAN, at a cutoff of 450 eV, with no spin–orbit coupling, zero-point energy, tunnelling or entropy. The periodic cell has 232 sites and one defect, 8.0 Å from its images. Its size is fixed, as are the atoms at its second boundary, 21.3 Å away. The perfect crystal's cell has 108 sites, and meshes that are about as dense. A learned potential proposed the defect's forms and the hops between them, some of several atoms at once, within about 4.5 Å of the boundary. An optimiser of ours then relaxed on r²SCAN's forces the forms that might be lowest, and the forms and saddles of the lowest routes, aiming at 0.03 eV/Å, on 6 k-points and with a Gaussian smearing of 0.25 eV. Those runs had no spin. It passed by those of the host's hops that the potential, corrected by the case's DFT results, put about 0.3 eV or more under their route's top. Hops in which atoms pass from site to site in a ring round the cell were left out. Each relaxed hop was traced from end to end, in steps that move no atom by more than about 1 Å, so a short one may have no points but its ends and its top. No frequencies were calculated. Each energy is a single point on 21 k-points, with a search for lower electronic states, extrapolated from a smearing of 0.15 eV. There the program solves a few k-points and interpolates to the rest, and the search's trials take a coarser mesh. The other methods are such single points on r²SCAN's deciding structures, on 21 k-points, scaled to their own volume of Cu: PBEsol (360 eV, lengths × 0.9964) and RPBE (360 eV, lengths × 1.0269). Lengths, charges and moments are r²SCAN's. A route is a chain of hops that carries Al on without end, at least partly along the named direction, and its migration barrier is its highest point over that defect's lowest form. A guest and its vacancy or extra atom travel together, within about half the cell's width, so routes on which they part are left out. Each activation energy counts from the lowest state in its own cell, so where the boundary binds the mover it can have a higher one than the crystal and still carry more. An activation energy adds the cost of forming that defect from the lowest state of Al in the same cell, with the host's atoms taken from or given to the perfect crystal.", "known_errors": "In random cases without a gap, a second search, twice as hard and on another potential, changed the easiest direction's value by 0.03 eV on average (2% of the mean value), and by over 0.1 eV in 4 of 32, and the other direction's by 0.02 eV on average (1% of the mean value), and by over 0.1 eV in 3 of 32. In tests, mostly of metals' grain boundaries, a new search in a cell of about twice the area changed the easiest direction's value by 0.15 eV on average (8% of the mean value), and by over 0.1 eV in 7 of 12, and the other direction's by 0.13 eV on average (6% of the mean value), and by over 0.1 eV in 3 of 11. One ordered boundary or interface at 0 K isn't a real one, which is more disordered and has many routes.", "lab_check": "This sort missed its lab check, of activation energies in metals. Differences between guests in one metal were off by 0.41 eV, or 148% of their measured size. Differences between metals' self-diffusion were off by 0.50 eV, or 54% of their measured size. Most guests' measurements are of the triple product, which includes segregation, and were compared with the route's top over the guest in the perfect crystal. The median of three of our higher-energy boundaries stood for a polycrystal. Each was taken in its easiest direction, though a real polycrystal needs the harder ones too.", "clean_boundary": {"method": "r²SCAN", "crystal": "fcc", "sigma": 3, "disorientation_deg": 60.0, "energy_J_m2": 0.657, "excess_volume_A": 0.1, "work_of_separation_J_m2": 2.94, "roomiest_hole_radius_A": 1.91, "roomiest_hole_radius_in_the_bulk_A": 1.79, "repeat_in_coincidence_cells": 1, "found_by": "A search of 1,000 trials on interatomic potentials, ranked by the learned PET-MAD, varied the grains' slide, the boundary's number of atoms and its repeat, at the crystal's composition. r²SCAN relaxed the lowest candidates, and this is the lowest of those that ended soundly, or the simplest that ties with it."}, "doubts": ["Some of these results are doubtful; see the notes after them."], "in_the_perfect_crystal": [{"defect": "Al on a site", "searched": {"PET-MAD": {"starts": 5, "forms": 1}, "r²SCAN": {"forms": 1}}, "forms": [{"form": "A", "Al": {"neighbours_A": {"Cu": [2.54, 2.54, 2.54, 2.54, 2.54, 2.54, 2.54, 2.55, 2.55, 2.55, 2.55, 2.55]}, "next_atom_beyond_those_A": 3.58, "Voronoi_volume_A3": 11.7, "from_the_nearest_Cu_site_A": 0.0, "Bader_charge_e": 1.75}, "over_the_lowest_form_eV": {"r²SCAN": 0.0}}], "lowest_form_over_the_lowest_state_of_Al_here_eV": {"r²SCAN": 0.0, "PBEsol": 0.0, "RPBE": 0.0}}, {"defect": "Al in place of Cu, with one Cu vacancy", "searched": {"PET-MAD": {"starts": 20, "forms": 8, "paths": 22}, "r²SCAN": {"forms": 8, "paths": 2, "further_tops_looked_at": 5}}, "forms": [{"form": "A", "Al": {"neighbours_A": {"Cu": [2.51, 2.51, 2.51, 2.51, 2.53, 2.53, 2.57, 2.57, 2.57, 2.57, 2.6]}, "next_atom_beyond_those_A": 3.49, "Voronoi_volume_A3": 12.6, "from_the_nearest_Cu_site_A": 0.07, "Bader_charge_e": 1.7}, "emptiest_Cu_site_before_it_was_emptied": {"neighbours_A": {"Cu": [2.53, 2.53, 2.53, 2.53, 2.53, 2.53, 2.53, 2.53, 2.53, 2.53, 2.53, 2.53]}, "next_atom_beyond_those_A": 3.58, "Voronoi_volume_A3": 11.4}, "nearest_atom_to_that_site_now_A": 2.46, "Al_to_that_A": 2.46, "over_the_lowest_form_eV": {"r²SCAN": 0.0}}, {"form": "B", "Al": {"neighbours_A": {"Cu": [2.54, 2.54, 2.54, 2.54, 2.54, 2.54, 2.54, 2.54, 2.55, 2.55, 2.55, 2.55]}, "next_atom_beyond_those_A": 3.58, "Voronoi_volume_A3": 11.6, "from_the_nearest_Cu_site_A": 0.02, "Bader_charge_e": 1.76}, "emptiest_Cu_site_before_it_was_emptied": {"neighbours_A": {"Cu": [2.53, 2.53, 2.53, 2.53, 2.53, 2.53, 2.53, 2.53, 2.53, 2.53, 2.53, 2.53]}, "next_atom_beyond_those_A": 3.58, "Voronoi_volume_A3": 11.4}, "nearest_atom_to_that_site_now_A": 2.49, "Al_to_that_A": 3.56, "over_the_lowest_form_eV": {"r²SCAN": 0.02}}], "lowest_form_over_the_lowest_state_of_Al_here_eV": {"r²SCAN": 1.13, "PBEsol": 1.2, "RPBE": 0.98}, "main_hops": [{"hop": 1, "between_forms": ["A", "A"], "atoms_that_move_A": [["Al", 2.38]], "Al_at_the_top": {"neighbours_A": {"Cu": [2.35, 2.35, 2.35, 2.35, 2.73, 2.73, 2.73, 2.73]}, "next_atom_beyond_those_A": 3.31, "Voronoi_volume_A3": 14.5, "Bader_charge_e": 1.72}, "top_over_its_two_ends_eV": {"r²SCAN": [0.68, 0.68]}, "top_over_the_lowest_form_eV": {"r²SCAN": 0.68}}, {"hop": 2, "between_forms": ["A", "B"], "atoms_that_move_A": [["Cu", 2.46]], "Cu_at_the_top": {"neighbours_A": {"Cu": [2.33, 2.34, 2.35, 2.35, 2.7, 2.72, 2.74], "Al": [2.7]}, "next_atom_beyond_those_A": 3.3, "Voronoi_volume_A3": 14.4, "Bader_charge_e": 0.02}, "top_over_its_two_ends_eV": {"r²SCAN": [0.76, 0.74]}, "top_over_the_lowest_form_eV": {"r²SCAN": 0.76}}], "lowest_route_in_any_direction": {"hops_in_a_repeat": 7, "repeat_A": 2.53, "highest_hop": 2, "migration_barrier_eV": {"r²SCAN": 0.76, "PBEsol": 0.78, "RPBE": 0.65}}}, {"defect": "Al as an interstitial, or on a site beside an interstitial Cu atom", "not_calculated": "The learned potential put this defect's forms, and any routes that it found, over 1 eV above another's."}], "at_the_boundary": [{"defect": "Al on a site", "searched": {"PET-MAD": {"starts": 28, "forms": 12}, "r²SCAN": {"forms": 5}}, "forms": [{"form": "A", "Al": {"height_A": 1.54, "neighbours_A": {"Cu": [2.52, 2.52, 2.54, 2.54, 2.56, 2.56, 2.6, 2.61, 2.66, 2.66, 2.68, 2.79, 2.79]}, "next_atom_beyond_those_A": 3.6, "Voronoi_volume_A3": 12.3, "from_the_nearest_Cu_site_A": 0.02, "Bader_charge_e": 1.63}, "over_the_lowest_form_eV": {"r²SCAN": 0.0}}, {"form": "B", "Al": {"height_A": 0.86, "neighbours_A": {"Cu": [2.46, 2.47, 2.47, 2.52, 2.52, 2.55, 2.55, 2.56, 2.75, 2.75, 2.8, 2.8]}, "next_atom_beyond_those_A": 3.19, "Voronoi_volume_A3": 12.3, "from_the_nearest_Cu_site_A": 0.01, "Bader_charge_e": 1.69}, "over_the_lowest_form_eV": {"r²SCAN": 0.06}}, {"form": "C", "Al": {"height_A": 3.21, "neighbours_A": {"Cu": [2.47, 2.47, 2.49, 2.54, 2.54, 2.56, 2.56, 2.69, 2.69, 2.72, 2.72, 2.83, 2.88]}, "next_atom_beyond_those_A": 3.53, "Voronoi_volume_A3": 12.3, "from_the_nearest_Cu_site_A": 0.04, "Bader_charge_e": 1.66}, "over_the_lowest_form_eV": {"r²SCAN": 0.08}}], "lowest_form_over_the_lowest_state_of_Al_here_eV": {"r²SCAN": 0.0, "PBEsol": 0.0, "RPBE": 0.0}}, {"defect": "Al in place of Cu, with one Cu vacancy", "searched": {"PET-MAD": {"starts": 272, "forms": 260, "paths": 466}, "r²SCAN": {"forms": 34, "paths": 22, "further_tops_looked_at": 6}}, "forms": [{"form": "A", "Al": {"height_A": 3.19, "neighbours_A": {"Cu": [2.44, 2.48, 2.56, 2.58, 2.59, 2.64, 2.66, 2.69, 2.7, 2.7, 2.72, 2.73]}, "next_atom_beyond_those_A": 3.54, "Voronoi_volume_A3": 13.2, "from_the_nearest_Cu_site_A": 0.14, "Bader_charge_e": 1.55}, "emptiest_Cu_site_before_it_was_emptied": {"height_A": 2.96, "neighbours_A": {"Cu": [2.42, 2.42, 2.43, 2.43, 2.46, 2.46, 2.48, 2.5, 2.5, 2.53, 2.53]}, "next_atom_beyond_those_A": 3.19, "Voronoi_volume_A3": 11.0}, "nearest_atom_to_that_site_now_A": 2.3, "Al_to_that_A": 2.32, "over_the_lowest_form_eV": {"r²SCAN": 0.0}}, {"form": "B", "Al": {"height_A": 0.87, "neighbours_A": {"Cu": [2.46, 2.48, 2.48, 2.52, 2.52, 2.55, 2.55, 2.55, 2.72, 2.72, 2.77, 2.77]}, "next_atom_beyond_those_A": 3.25, "Voronoi_volume_A3": 12.2, "from_the_nearest_Cu_site_A": 0.05, "Bader_charge_e": 1.7}, "emptiest_Cu_site_before_it_was_emptied": {"height_A": 2.96, "neighbours_A": {"Cu": [2.42, 2.42, 2.43, 2.43, 2.46, 2.46, 2.48, 2.5, 2.5, 2.53, 2.53]}, "next_atom_beyond_those_A": 3.19, "Voronoi_volume_A3": 11.0}, "nearest_atom_to_that_site_now_A": 2.29, "Al_to_that_A": 4.28, "over_the_lowest_form_eV": {"r²SCAN": 0.04}}, {"form": "C", "Al": {"height_A": 3.18, "neighbours_A": {"Cu": [2.48, 2.48, 2.5, 2.54, 2.56, 2.56, 2.57, 2.69, 2.69, 2.69, 2.7, 2.81, 2.88]}, "next_atom_beyond_those_A": 3.51, "Voronoi_volume_A3": 12.3, "from_the_nearest_Cu_site_A": 0.07, "Bader_charge_e": 1.66}, "emptiest_Cu_site_before_it_was_emptied": {"height_A": 2.96, "neighbours_A": {"Cu": [2.42, 2.42, 2.43, 2.43, 2.46, 2.46, 2.48, 2.5, 2.5, 2.53, 2.53]}, "next_atom_beyond_those_A": 3.19, "Voronoi_volume_A3": 11.0}, "nearest_atom_to_that_site_now_A": 2.3, "Al_to_that_A": 4.31, "over_the_lowest_form_eV": {"r²SCAN": 0.06}}, {"form": "D", "Al": {"height_A": 0.87, "neighbours_A": {"Cu": [2.45, 2.45, 2.46, 2.53, 2.53, 2.56, 2.56, 2.78, 2.78, 2.79, 2.79, 3.03]}, "next_atom_beyond_those_A": 3.5, "Voronoi_volume_A3": 13.0, "from_the_nearest_Cu_site_A": 0.12, "Bader_charge_e": 1.63}, "emptiest_Cu_site_before_it_was_emptied": {"height_A": 1.11, "neighbours_A": {"Cu": [2.45, 2.45, 2.47, 2.47, 2.48, 2.51, 2.51, 2.53, 2.53, 2.56, 2.56]}, "next_atom_beyond_those_A": 3.45, "Voronoi_volume_A3": 11.6}, "nearest_atom_to_that_site_now_A": 2.34, "Al_to_that_A": 2.48, "over_the_lowest_form_eV": {"r²SCAN": 0.16}}, {"form": "E", "Al": {"height_A": 0.15, "neighbours_A": {"Cu": [2.42, 2.46, 2.47, 2.5, 2.53, 2.55, 2.59, 2.59, 2.6, 2.64]}, "next_atom_beyond_those_A": 3.31, "Voronoi_volume_A3": 13.1, "from_the_nearest_Cu_site_A": 0.11, "Bader_charge_e": 1.7}, "emptiest_Cu_site_before_it_was_emptied": {"height_A": 0.14, "neighbours_A": {"Cu": [2.41, 2.44, 2.49, 2.49, 2.53, 2.53, 2.54, 2.54, 2.55, 2.55, 2.56]}, "next_atom_beyond_those_A": 3.46, "Voronoi_volume_A3": 11.7}, "nearest_atom_to_that_site_now_A": 2.26, "Al_to_that_A": 2.42, "over_the_lowest_form_eV": {"r²SCAN": 0.17}}, {"form": "F", "Al": {"height_A": 0.08, "neighbours_A": {"Cu": [2.49, 2.49, 2.49, 2.53, 2.53, 2.55, 2.55, 2.61, 2.61, 2.71]}, "next_atom_beyond_those_A": 3.35, "Voronoi_volume_A3": 13.7, "from_the_nearest_Cu_site_A": 0.14, "Bader_charge_e": 1.62}, "emptiest_Cu_site_before_it_was_emptied": {"height_A": 0.87, "neighbours_A": {"Cu": [2.44, 2.45, 2.45, 2.5, 2.5, 2.53, 2.53, 2.56, 2.71, 2.71, 2.79, 2.79]}, "next_atom_beyond_those_A": 3.19, "Voronoi_volume_A3": 12.0}, "nearest_atom_to_that_site_now_A": 2.3, "Al_to_that_A": 2.3, "over_the_lowest_form_eV": {"r²SCAN": 0.24}}, {"form": "G", "Al": {"height_A": 0.15, "neighbours_A": {"Cu": [2.42, 2.48, 2.51, 2.53, 2.54, 2.54, 2.54, 2.55, 2.55, 2.57, 2.58]}, "next_atom_beyond_those_A": 3.45, "Voronoi_volume_A3": 11.9, "from_the_nearest_Cu_site_A": 0.03, "Bader_charge_e": 1.73}, "emptiest_Cu_site_before_it_was_emptied": {"height_A": 2.53, "neighbours_A": {"Cu": [2.41, 2.46, 2.48, 2.5, 2.5, 2.53, 2.53, 2.53, 2.53, 2.58, 2.58]}, "next_atom_beyond_those_A": 3.49, "Voronoi_volume_A3": 11.7}, "nearest_atom_to_that_site_now_A": 2.22, "Al_to_that_A": 3.49, "over_the_lowest_form_eV": {"r²SCAN": 0.27}}, {"form": "H", "Al": {"height_A": 1.06, "neighbours_A": {"Cu": [2.45, 2.46, 2.5, 2.5, 2.52, 2.52, 2.53, 2.53, 2.57, 2.6]}, "next_atom_beyond_those_A": 3.47, "Voronoi_volume_A3": 13.0, "from_the_nearest_Cu_site_A": 0.18, "Bader_charge_e": 1.72}, "emptiest_Cu_site_before_it_was_emptied": {"height_A": 0.87, "neighbours_A": {"Cu": [2.44, 2.45, 2.45, 2.5, 2.5, 2.53, 2.53, 2.56, 2.71, 2.71, 2.79, 2.79]}, "next_atom_beyond_those_A": 3.19, "Voronoi_volume_A3": 12.0}, "nearest_atom_to_that_site_now_A": 2.35, "Al_to_that_A": 2.41, "over_the_lowest_form_eV": {"r²SCAN": 0.3}}, {"form": "I", "Al": {"height_A": 0.14, "neighbours_A": {"Cu": [2.44, 2.47, 2.49, 2.55, 2.55, 2.55, 2.56, 2.56, 2.57, 2.58, 2.58]}, "next_atom_beyond_those_A": 3.45, "Voronoi_volume_A3": 12.1, "from_the_nearest_Cu_site_A": 0.04, "Bader_charge_e": 1.72}, "emptiest_Cu_site_before_it_was_emptied": {"height_A": 0.87, "neighbours_A": {"Cu": [2.44, 2.45, 2.45, 2.5, 2.5, 2.53, 2.53, 2.56, 2.71, 2.71, 2.79, 2.79]}, "next_atom_beyond_those_A": 3.19, "Voronoi_volume_A3": 12.0}, "nearest_atom_to_that_site_now_A": 2.34, "Al_to_that_A": 3.54, "over_the_lowest_form_eV": {"r²SCAN": 0.31}}], "lowest_form_over_the_lowest_state_of_Al_here_eV": {"r²SCAN": 0.82, "PBEsol": 0.87, "RPBE": 0.72}, "main_hops": [{"hop": 1, "between_forms": ["E", "E"], "atoms_that_move_A": [["Al", 2.31]], "Al_at_the_top": {"height_A": 0.3, "neighbours_A": {"Cu": [2.37, 2.39, 2.42, 2.52, 2.52, 2.65, 2.65, 2.66, 2.67]}, "next_atom_beyond_those_A": 3.36, "Voronoi_volume_A3": 14.1, "Bader_charge_e": 1.67}, "top_over_its_two_ends_eV": {"r²SCAN": [0.18, 0.18]}, "top_over_the_lowest_form_eV": {"r²SCAN": 0.34}}, {"hop": 2, "between_forms": ["G", "one that isn't listed"], "atoms_that_move_A": [["Cu", 2.4]], "Cu_at_the_top": {"height_A": 2.39, "neighbours_A": {"Cu": [2.39, 2.4, 2.41, 2.51, 2.55, 2.64, 2.77, 2.82], "Al": [2.44]}, "next_atom_beyond_those_A": 3.09, "Voronoi_volume_A3": 13.8, "Bader_charge_e": -0.18}, "top_over_the_lowest_form_eV": {"r²SCAN": 0.44}}, {"hop": 3, "between_forms": ["G", "E"], "atoms_that_move_A": [["Cu", 2.08]], "Cu_at_the_top": {"height_A": 1.31, "neighbours_A": {"Cu": [2.36, 2.45, 2.47, 2.7, 2.72, 2.73, 2.84, 2.88], "Al": [2.77]}, "next_atom_beyond_those_A": 3.07, "Voronoi_volume_A3": 14.9, "Bader_charge_e": 0.09}, "top_over_its_two_ends_eV": {"r²SCAN": [0.21, 0.31]}, "top_over_the_lowest_form_eV": {"r²SCAN": 0.48}}, {"hop": 4, "between_forms": ["one that isn't listed", "one that isn't listed"], "atoms_that_move_A": [["Cu", 2.28]], "Cu_at_the_top": {"height_A": 0.08, "neighbours_A": {"Cu": [2.29, 2.38, 2.4, 2.57, 2.6, 2.71], "Al": [2.44]}, "next_atom_beyond_those_A": 2.95, "Voronoi_volume_A3": 13.9, "Bader_charge_e": -0.17}, "top_over_the_lowest_form_eV": {"r²SCAN": 0.68}}, {"hop": 5, "between_forms": ["H", "D"], "atoms_that_move_A": [["Al", 2.34]], "Al_at_the_top": {"height_A": 0.39, "neighbours_A": {"Cu": [2.37, 2.37, 2.37, 2.38]}, "next_atom_beyond_those_A": 2.67, "Voronoi_volume_A3": 14.5, "Bader_charge_e": 1.67}, "top_over_its_two_ends_eV": {"r²SCAN": [0.4, 0.53]}, "top_over_the_lowest_form_eV": {"r²SCAN": 0.7}}, {"hop": 6, "between_forms": ["one that isn't listed", "one that isn't listed"], "atoms_that_move_A": [["Cu", 2.46]], "Cu_at_the_top": {"height_A": 0.37, "neighbours_A": {"Cu": [2.32, 2.33, 2.34, 2.34, 2.53, 2.57]}, "next_atom_beyond_those_A": 2.85, "Voronoi_volume_A3": 13.6, "Bader_charge_e": 0.06}, "top_over_the_lowest_form_eV": {"r²SCAN": 0.7}}, {"hop": 7, "between_forms": ["I", "F"], "atoms_that_move_A": [["Cu", 2.5]], "Cu_at_the_top": {"height_A": 0.59, "neighbours_A": {"Cu": [2.3, 2.35, 2.42, 2.57, 2.58, 2.65, 2.68], "Al": [2.51]}, "next_atom_beyond_those_A": 3.2, "Voronoi_volume_A3": 14.6, "Bader_charge_e": -0.11}, "top_over_its_two_ends_eV": {"r²SCAN": [0.42, 0.48]}, "top_over_the_lowest_form_eV": {"r²SCAN": 0.72}}, {"hop": 8, "between_forms": ["one that isn't listed", "one that isn't listed"], "atoms_that_move_A": [["Cu", 2.13]], "Cu_at_the_top": {"height_A": 1.08, "neighbours_A": {"Cu": [2.32, 2.38, 2.42, 2.44, 2.5, 2.73], "Al": [2.64]}, "next_atom_beyond_those_A": 2.98, "Voronoi_volume_A3": 14.4, "Bader_charge_e": -0.01}, "top_over_the_lowest_form_eV": {"r²SCAN": 0.73}}], "lowest_route_along_[1-10]": {"hops_in_a_repeat": 5, "repeat_A": {"[1-10]": 2.53, "[11-1]": 0.0}, "highest_hop": 3, "migration_barrier_eV": {"r²SCAN": 0.48, "PBEsol": 0.49, "RPBE": 0.36}}, "lowest_route_along_[11-1]": {"hops_in_a_repeat": 22, "repeat_A": {"[1-10]": 0.0, "[11-1]": 6.19}, "highest_hop": 8, "migration_barrier_eV": {"r²SCAN": 0.73, "PBEsol": 0.77, "RPBE": 0.59}}}, {"defect": "Al as an interstitial, or on a site beside an interstitial Cu atom", "searched": {"PET-MAD": {"starts": 194, "forms": 80, "paths": 1573}, "r²SCAN": {"forms": 16, "paths": 9, "further_tops_looked_at": 9}}, "forms": [{"form": "A", "Al": {"height_A": 1.65, "neighbours_A": {"Cu": [2.52, 2.55, 2.57, 2.57, 2.61, 2.62, 2.63, 2.63, 2.64, 2.67, 2.71, 2.73, 3.04]}, "next_atom_beyond_those_A": 3.59, "Voronoi_volume_A3": 12.9, "from_the_nearest_Cu_site_A": 0.14, "Bader_charge_e": 1.58}, "Cu_atom_farthest_off_a_site": {"height_A": 0.1, "neighbours_A": {"Cu": [2.21, 2.23, 2.3, 2.36, 2.39, 2.46, 2.48, 2.48, 2.78], "Al": [2.71]}, "next_atom_beyond_those_A": 3.31, "Voronoi_volume_A3": 10.7, "from_the_nearest_Cu_site_A": 1.39}, "Al_to_that_A": 2.71, "host_atoms_well_off_their_sites": 2, "over_the_lowest_form_eV": {"r²SCAN": 0.0}}, {"form": "B", "Al": {"height_A": 3.06, "neighbours_A": {"Cu": [2.48, 2.5, 2.51, 2.54, 2.54, 2.57, 2.58, 2.59, 2.87, 2.87, 2.99, 3.03, 3.08]}, "next_atom_beyond_those_A": 3.44, "Voronoi_volume_A3": 13.3, "from_the_nearest_Cu_site_A": 0.28, "Bader_charge_e": 1.64}, "Cu_atom_farthest_off_a_site": {"height_A": 0.43, "neighbours_A": {"Cu": [2.43, 2.45, 2.5, 2.5, 2.5, 2.51, 2.52, 2.52, 2.57, 2.6, 2.63]}, "next_atom_beyond_those_A": 3.48, "Voronoi_volume_A3": 11.8, "from_the_nearest_Cu_site_A": 1.29}, "Al_to_that_A": 5.11, "host_atoms_well_off_their_sites": 6, "over_the_lowest_form_eV": {"r²SCAN": 0.04}}, {"form": "C", "Al": {"height_A": 0.17, "neighbours_A": {"Cu": [2.5, 2.54, 2.54, 2.54, 2.56, 2.57, 2.61, 2.62, 2.63, 2.66, 2.75, 2.8]}, "next_atom_beyond_those_A": 3.5, "Voronoi_volume_A3": 12.9, "from_the_nearest_Cu_site_A": 0.26, "Bader_charge_e": 1.64}, "Cu_atom_farthest_off_a_site": {"height_A": 0.1, "neighbours_A": {"Cu": [2.21, 2.22, 2.33, 2.35, 2.36, 2.48, 2.51, 2.65, 2.79], "Al": [2.5]}, "next_atom_beyond_those_A": 3.31, "Voronoi_volume_A3": 10.8, "from_the_nearest_Cu_site_A": 1.32}, "Al_to_that_A": 2.5, "host_atoms_well_off_their_sites": 2, "over_the_lowest_form_eV": {"r²SCAN": 0.06}}, {"form": "D", "Al": {"height_A": 1.14, "neighbours_A": {"Cu": [2.46, 2.5, 2.51, 2.53, 2.53, 2.54, 2.54, 2.55, 2.59, 2.67, 2.78, 2.93]}, "next_atom_beyond_those_A": 3.56, "Voronoi_volume_A3": 12.5, "from_the_nearest_Cu_site_A": 0.09, "Bader_charge_e": 1.72}, "Cu_atom_farthest_off_a_site": {"height_A": 0.1, "neighbours_A": {"Cu": [2.21, 2.22, 2.33, 2.33, 2.37, 2.49, 2.51, 2.66, 2.75], "Al": [2.51]}, "next_atom_beyond_those_A": 3.35, "Voronoi_volume_A3": 10.8, "from_the_nearest_Cu_site_A": 1.31}, "Al_to_that_A": 2.51, "host_atoms_well_off_their_sites": 2, "over_the_lowest_form_eV": {"r²SCAN": 0.1}}, {"form": "E", "Al": {"height_A": 1.1, "neighbours_A": {"Cu": [2.22, 2.24, 2.33, 2.38, 2.4, 2.48, 2.5, 2.51, 2.72, 2.74]}, "next_atom_beyond_those_A": 3.34, "Voronoi_volume_A3": 11.0, "from_the_nearest_Cu_site_A": 1.67, "Bader_charge_e": 1.82}, "host_atoms_well_off_their_sites": 3, "over_the_lowest_form_eV": {"r²SCAN": 0.35}}], "lowest_form_over_the_lowest_state_of_Al_here_eV": {"r²SCAN": 1.26, "PBEsol": 1.32, "RPBE": 1.11}, "main_hops": [{"hop": 1, "between_forms": ["one that isn't listed", "one that isn't listed"], "atoms_that_move_A": [["Cu", 3.31]], "Cu_at_the_top": {"height_A": 0.94, "neighbours_A": {"Cu": [2.18, 2.23, 2.33, 2.33, 2.59, 2.59], "Al": [2.39]}, "next_atom_beyond_those_A": 2.86, "Voronoi_volume_A3": 11.6, "Bader_charge_e": -0.3}, "top_over_the_lowest_form_eV": {"r²SCAN": 0.52}}, {"hop": 2, "between_forms": ["E", "D"], "atoms_that_move_A": [["Cu", 2.0], ["Al", 1.75], ["Cu", 0.82]], "Al_at_the_top": {"height_A": 1.23, "neighbours_A": {"Cu": [2.21, 2.3, 2.34, 2.45, 2.47, 2.52, 2.53, 2.58, 2.8]}, "next_atom_beyond_those_A": 3.02, "Voronoi_volume_A3": 11.9, "Bader_charge_e": 1.81}, "top_over_its_two_ends_eV": {"r²SCAN": [0.25, 0.5]}, "top_over_the_lowest_form_eV": {"r²SCAN": 0.6}}, {"hop": 3, "between_forms": ["one that isn't listed", "one that isn't listed"], "atoms_that_move_A": [["Cu", 2.11], ["Al", 1.97], ["Cu", 0.81]], "Al_at_the_top": {"height_A": 0.04, "neighbours_A": {"Cu": [2.2, 2.3, 2.33, 2.44, 2.47, 2.52, 2.53, 2.58]}, "next_atom_beyond_those_A": 2.82, "Voronoi_volume_A3": 11.9, "Bader_charge_e": 1.82}, "top_over_the_lowest_form_eV": {"r²SCAN": 0.6}}, {"hop": 4, "between_forms": ["one that isn't listed", "one that isn't listed"], "atoms_that_move_A": [["Cu", 2.14], ["Al", 1.81], ["Cu", 0.85]], "Al_at_the_top": {"height_A": 0.44, "neighbours_A": {"Cu": [2.26, 2.29, 2.29, 2.42, 2.44, 2.46, 2.47, 2.68]}, "next_atom_beyond_those_A": 2.87, "Voronoi_volume_A3": 11.9, "Bader_charge_e": 1.84}, "top_over_the_lowest_form_eV": {"r²SCAN": 0.62}}, {"hop": 5, "between_forms": ["C", "E"], "atoms_that_move_A": [["Cu", 2.05], ["Al", 1.83]], "Al_at_the_top": {"height_A": 0.75, "neighbours_A": {"Cu": [2.26, 2.29, 2.3, 2.42, 2.44, 2.47, 2.48, 2.69]}, "next_atom_beyond_those_A": 2.87, "Voronoi_volume_A3": 11.9, "Bader_charge_e": 1.84}, "top_over_its_two_ends_eV": {"r²SCAN": [0.57, 0.27]}, "top_over_the_lowest_form_eV": {"r²SCAN": 0.63}}], "lowest_route_along_[1-10]": {"hops_in_a_repeat": 6, "repeat_A": {"[1-10]": 2.53, "[11-1]": 0.0}, "highest_hop": 2, "migration_barrier_eV": {"r²SCAN": 0.6, "PBEsol": 0.61, "RPBE": 0.46}}, "lowest_route_along_[11-1]": {"hops_in_a_repeat": 7, "repeat_A": {"[1-10]": 2.53, "[11-1]": 6.19}, "highest_hop": 5, "migration_barrier_eV": {"r²SCAN": 0.63, "PBEsol": 0.63, "RPBE": 0.48}}}], "result": {"in the perfect crystal": {"carried_in_r²SCAN_by": "Al in place of Cu, with one Cu vacancy", "activation_energy_eV": {"r²SCAN": 1.88, "PBEsol": 1.98, "RPBE": 1.63}}, "along [1-10]": {"carried_in_r²SCAN_by": "Al in place of Cu, with one Cu vacancy", "activation_energy_eV": {"r²SCAN": 1.3, "PBEsol": 1.36, "RPBE": 1.08}}, "along [11-1]": {"carried_in_r²SCAN_by": "Al in place of Cu, with one Cu vacancy", "activation_energy_eV": {"r²SCAN": 1.55, "PBEsol": 1.65, "RPBE": 1.3}}, "segregation_energy_eV_negative_if_bound": {"r²SCAN": -0.09, "PBEsol": -0.11, "RPBE": -0.05}, "easiest_top_over_the_lowest_state_in_the_perfect_crystal_eV": {"r²SCAN": 1.21, "PBEsol": 1.25, "RPBE": 1.03}, "easiest_direction_less_the_perfect_crystal_eV": {"r²SCAN": -0.58, "PBEsol": -0.62, "RPBE": -0.55}, "agreement": "The methods agree on the sign. In r²SCAN, PBEsol and RPBE the activation energy is lower along the boundary. They span 0.07 eV, or 11% of the largest.", "with_the_segregation_energy_counted": {"about": "That difference plus the segregation energy is the change in the activation energy of the flux of Al, while it's dilute and in equilibrium with the perfect crystal. A strongly bound one soon fills its sites, and then gains less.", "easiest_direction_less_the_perfect_crystal_eV": {"r²SCAN": -0.67, "PBEsol": -0.73, "RPBE": -0.6}, "agreement": "The methods agree on the sign. In r²SCAN, PBEsol and RPBE that flux has a lower activation energy along the boundary. They span 0.13 eV, or 18% of the largest."}, "log10_rates": {"about": "The common logarithm of (kT/h) exp(−E/kT), per second, with that activation energy as E. The prefactor is assumed, and entropies and correlation are left out, so it may be off by a few powers of ten.", "at_100_C": {"easiest direction": {"r²SCAN": -4.7, "PBEsol": -5.5, "RPBE": -1.7, "spread": 3.8}, "perfect crystal": {"r²SCAN": -12.5, "PBEsol": -13.9, "RPBE": -9.1, "spread": 4.8}}, "at_400_C": {"easiest direction": {"r²SCAN": 3.4, "PBEsol": 3.0, "RPBE": 5.1, "spread": 2.1}, "perfect crystal": {"r²SCAN": -0.9, "PBEsol": -1.7, "RPBE": 0.9, "spread": 2.6}}}}, "structures": {"of": "Al in place of Cu, with one Cu vacancy, at the boundary, relaxed in r²SCAN", "cell_A": [[5.0567, 6.1932, 0.0], [-5.0567, 6.1932, 0.0], [0.0, 0.0, 42.5377]], "boundary_at_z_A": 21.27, "symbols": "Cu Cu Cu Cu Cu Cu Cu Cu Cu Cu Cu Cu Cu Cu Cu Cu Cu Cu Cu Cu Cu Cu Cu Cu Cu Cu Cu Cu Cu Cu Cu Cu Cu Cu Cu Cu Cu Cu Cu Cu Cu Cu Cu Cu Cu Cu Cu Cu Cu Cu Cu Cu Cu Cu Cu Cu Cu Cu Cu Cu Cu Cu Cu Cu Cu Cu Cu Cu Cu Cu Cu Cu Cu Cu Cu Cu Cu Cu Cu Cu Cu Cu Cu Cu Cu Cu Cu Cu Cu Cu Cu Cu Cu Cu Cu Cu Cu Cu Cu Cu Cu Cu Cu Cu Cu Cu Cu Cu Cu Cu Cu Cu Cu Cu Cu Cu Cu Cu Cu Cu Cu Cu Cu Cu Cu Cu Cu Cu Cu Cu Cu Cu Cu Cu Cu Cu Cu Cu Cu Cu Cu Cu Cu Cu Cu Cu Cu Cu Cu Cu Cu Cu Cu Cu Cu Cu Cu Cu Cu Cu Cu Cu Cu Cu Cu Cu Cu Cu Cu Cu Cu Cu Cu Cu Cu Cu Cu Cu Cu Cu Cu Cu Cu Cu Cu Cu Cu Cu Cu Cu Cu Cu Cu Cu Cu Cu Cu Cu Cu Cu Cu Cu Cu Cu Cu Cu Cu Cu Cu Cu Cu Cu Cu Cu Cu Cu Cu Cu Cu Cu Cu Cu Cu Cu Cu Cu Cu Cu Cu Cu Al", "lowest_form_A": [[-1.26, 10.34, 0.87], [-2.53, 6.25, 0.92], [-2.53, 9.82, 40.98], [-1.26, 11.95, 41.42], [-1.26, 8.12, 42.4], [1.26, 4.15, 0.87], [0.0, 0.06, 0.92], [0.0, 3.63, 40.98], [1.26, 5.76, 41.42], [1.26, 1.93, 42.4], [1.26, 10.34, 0.87], [0.0, 6.25, 0.92], [0.0, 9.82, 40.98], [1.26, 11.95, 41.42], [1.26, 8.12, 42.4], [3.79, 10.34, 0.87], [2.53, 6.25, 0.92], [2.53, 9.82, 40.98], [3.79, 11.95, 41.42], [3.79, 8.12, 42.4], [-2.53, 8.52, 2.03], [-1.26, 6.57, 2.96], [-2.52, 10.68, 3.25], [-1.26, 8.71, 4.22], [-2.52, 6.65, 5.04], [-1.26, 10.78, 5.58], [-2.52, 8.74, 6.41], [-1.26, 6.67, 7.17], [-2.52, 10.8, 7.82], [-1.26, 8.74, 8.6], [-2.52, 6.68, 9.34], [-1.26, 10.81, 10.04], [-2.52, 8.75, 10.79], [-1.26, 6.68, 11.52], [-2.52, 10.81, 12.24], [-1.26, 8.75, 12.99], [-2.52, 6.69, 13.71], [-1.26, 10.82, 14.42], [-2.52, 8.75, 15.2], [-1.26, 6.7, 15.9], [-2.52, 10.82, 16.6], [-1.26, 8.76, 17.43], [-2.53, 6.71, 18.07], [-1.26, 10.82, 18.77], [-2.53, 8.8, 19.74], [-1.28, 6.66, 20.19], [-1.24, 10.53, 21.16], [-1.27, 8.28, 22.12], [-2.52, 12.37, 22.21], [-2.53, 10.07, 23.29], [-1.3, 11.99, 24.24], [-1.27, 9.85, 25.47], [-2.53, 11.9, 26.3], [-1.28, 7.77, 26.82], [-2.53, 9.82, 27.67], [-1.25, 11.9, 28.4], [-2.54, 7.77, 29.07], [-1.26, 9.84, 29.84], [-2.52, 11.9, 30.58], [-1.26, 7.78, 31.28], [-2.53, 9.84, 32.03], [-1.26, 11.91, 32.76], [-2.53, 7.78, 33.48], [-1.26, 9.84, 34.23], [-2.53, 11.91, 34.95], [-1.26, 7.78, 35.66], [-2.53, 9.85, 36.44], [-1.26, 11.91, 37.13], [-2.53, 7.79, 37.84], [-1.26, 9.86, 38.67], [-2.53, 11.91, 39.3], [-1.26, 7.8, 40.01], [0.0, 2.33, 2.03], [1.27, 0.38, 2.96], [0.0, 4.48, 3.25], [1.27, 2.52, 4.22], [0.0, 0.46, 5.04], [1.27, 4.59, 5.58], [0.0, 2.55, 6.41], [1.27, 0.48, 7.17], [0.0, 4.61, 7.82], [1.27, 2.55, 8.6], [0.0, 0.48, 9.34], [1.27, 4.62, 10.04], [0.0, 2.55, 10.79], [1.27, 0.49, 11.52], [0.0, 4.62, 12.24], [1.27, 2.56, 12.99], [0.0, 0.49, 13.71], [1.27, 4.62, 14.42], [0.0, 2.56, 15.2], [1.27, 0.5, 15.9], [0.0, 4.62, 16.6], [1.27, 2.57, 17.43], [0.01, 0.52, 18.07], [1.26, 4.63, 18.75], [0.0, 2.61, 19.73], [1.27, 0.46, 20.2], [1.27, 4.33, 21.14], [1.26, 2.1, 22.1], [0.0, 6.18, 22.22], [0.0, 3.87, 23.3], [1.27, 5.81, 24.24], [-0.02, 1.65, 24.48], [1.25, 3.64, 25.48], [0.0, 5.71, 26.31], [1.25, 1.59, 26.83], [-0.01, 3.63, 27.67], [1.26, 5.71, 28.42], [-0.0, 1.58, 29.08], [1.26, 3.64, 29.85], [-0.01, 5.71, 30.58], [1.26, 1.58, 31.29], [-0.0, 3.65, 32.04], [1.26, 5.71, 32.76], [-0.0, 1.59, 33.48], [1.26, 3.65, 34.23], [0.0, 5.72, 34.95], [1.26, 1.59, 35.67], [0.0, 3.66, 36.44], [1.26, 5.72, 37.13], [0.0, 1.6, 37.84], [1.26, 3.66, 38.67], [0.0, 5.72, 39.3], [1.26, 1.6, 40.01], [0.0, 8.52, 2.03], [1.27, 6.57, 2.96], [0.0, 10.68, 3.25], [1.27, 8.71, 4.22], [0.0, 6.65, 5.04], [1.27, 10.78, 5.58], [0.0, 8.74, 6.41], [1.27, 6.67, 7.17], [0.0, 10.8, 7.82], [1.27, 8.74, 8.6], [0.0, 6.68, 9.34], [1.27, 10.81, 10.04], [0.0, 8.75, 10.79], [1.27, 6.68, 11.52], [0.0, 10.81, 12.24], [1.27, 8.75, 12.99], [0.0, 6.69, 13.71], [1.27, 10.82, 14.42], [0.0, 8.75, 15.2], [1.27, 6.69, 15.9], [0.0, 10.82, 16.6], [1.27, 8.76, 17.43], [-0.0, 6.71, 18.06], [1.27, 10.82, 18.77], [-0.0, 8.8, 19.74], [1.27, 6.68, 20.18], [1.27, 10.52, 21.16], [1.26, 8.29, 22.14], [0.04, 12.37, 22.31], [0.02, 10.12, 23.32], [-0.01, 7.91, 24.48], [1.26, 9.88, 25.45], [0.03, 11.92, 26.21], [1.26, 7.79, 26.81], [-0.0, 9.84, 27.63], [1.26, 11.91, 28.38], [-0.01, 7.78, 29.05], [1.26, 9.84, 29.83], [0.0, 11.9, 30.57], [1.26, 7.78, 31.27], [0.0, 9.84, 32.03], [1.26, 11.91, 32.76], [0.0, 7.78, 33.47], [1.26, 9.85, 34.23], [-0.0, 11.91, 34.95], [1.26, 7.78, 35.66], [0.0, 9.85, 36.44], [1.26, 11.91, 37.14], [0.0, 7.79, 37.84], [1.26, 9.85, 38.67], [0.0, 11.91, 39.3], [1.26, 7.8, 40.01], [2.53, 8.52, 2.03], [3.8, 6.57, 2.96], [2.53, 10.68, 3.25], [3.8, 8.71, 4.22], [2.53, 6.65, 5.04], [3.8, 10.78, 5.58], [2.53, 8.74, 6.41], [3.8, 6.67, 7.17], [2.53, 10.8, 7.82], [3.8, 8.74, 8.6], [2.53, 6.68, 9.34], [3.8, 10.81, 10.04], [2.53, 8.75, 10.79], [3.8, 6.68, 11.52], [2.53, 10.81, 12.24], [3.8, 8.75, 12.99], [2.53, 6.69, 13.71], [3.8, 10.82, 14.42], [2.53, 8.75, 15.2], [3.8, 6.7, 15.9], [2.53, 10.82, 16.6], [3.8, 8.76, 17.43], [2.54, 6.71, 18.07], [3.79, 10.82, 18.77], [2.53, 8.8, 19.74], [3.81, 6.67, 20.2], [3.78, 10.52, 21.17], [3.79, 8.27, 22.14], [2.5, 12.37, 22.31], [2.51, 10.11, 23.32], [3.83, 11.98, 24.24], [2.52, 7.91, 24.49], [3.78, 9.85, 25.48], [2.49, 11.91, 26.21], [3.8, 7.77, 26.82], [2.52, 9.83, 27.64], [3.77, 11.9, 28.4], [2.53, 7.78, 29.06], [3.78, 9.84, 29.84], [2.52, 11.9, 30.58], [3.79, 7.78, 31.28], [2.52, 9.84, 32.03], [3.79, 11.91, 32.76], [2.53, 7.78, 33.48], [3.79, 9.85, 34.23], [2.53, 11.91, 34.95], [3.79, 7.78, 35.67], [2.53, 9.85, 36.44], [3.79, 11.91, 37.13], [2.53, 7.79, 37.84], [3.79, 9.85, 38.67], [2.53, 11.91, 39.3], [3.79, 7.8, 40.01], [-2.6, 7.8, 24.46]], "top_of_the_easiest_route_A": [[-1.26, 10.34, 0.87], [-2.53, 6.25, 0.92], [-2.53, 9.82, 40.98], [-1.26, 11.95, 41.42], [-1.26, 8.12, 42.4], [1.26, 4.15, 0.87], [0.0, 0.06, 0.92], [0.0, 3.63, 40.98], [1.26, 5.76, 41.42], [1.26, 1.93, 42.4], [1.26, 10.34, 0.87], [0.0, 6.25, 0.92], [0.0, 9.82, 40.98], [1.26, 11.95, 41.42], [1.26, 8.12, 42.4], [3.79, 10.34, 0.87], [2.53, 6.25, 0.92], [2.53, 9.82, 40.98], [3.79, 11.95, 41.42], [3.79, 8.12, 42.4], [-2.53, 8.52, 2.03], [-1.26, 6.56, 2.96], [-2.52, 10.67, 3.26], [-1.26, 8.69, 4.22], [-2.53, 6.63, 5.03], [-1.26, 10.76, 5.58], [-2.53, 8.72, 6.41], [-1.26, 6.64, 7.17], [-2.53, 10.77, 7.82], [-1.26, 8.71, 8.6], [-2.53, 6.64, 9.33], [-1.27, 10.77, 10.03], [-2.53, 8.71, 10.78], [-1.27, 6.64, 11.51], [-2.54, 10.77, 12.22], [-1.27, 8.7, 12.98], [-2.53, 6.64, 13.71], [-1.28, 10.76, 14.41], [-2.54, 8.7, 15.2], [-1.26, 6.63, 15.88], [-2.56, 10.76, 16.59], [-1.28, 8.68, 17.37], [-2.52, 6.63, 18.03], [-1.38, 10.74, 18.73], [-2.53, 8.64, 19.68], [-1.24, 6.58, 20.14], [-1.25, 8.12, 22.27], [-2.58, 12.2, 22.1], [-2.56, 10.02, 23.31], [-1.29, 12.04, 24.17], [-2.54, 7.91, 24.57], [-1.28, 9.92, 25.5], [-2.54, 11.99, 26.28], [-1.27, 7.85, 26.88], [-2.54, 9.9, 27.68], [-1.26, 11.97, 28.42], [-2.53, 7.84, 29.09], [-1.27, 9.89, 29.86], [-2.53, 11.96, 30.59], [-1.26, 7.82, 31.3], [-2.53, 9.88, 32.05], [-1.26, 11.95, 32.78], [-2.53, 7.82, 33.49], [-1.26, 9.88, 34.24], [-2.53, 11.94, 34.96], [-1.26, 7.81, 35.68], [-2.53, 9.87, 36.45], [-1.26, 11.93, 37.14], [-2.53, 7.81, 37.85], [-1.26, 9.86, 38.68], [-2.53, 11.92, 39.3], [-1.26, 7.8, 40.01], [0.0, 2.32, 2.03], [1.27, 0.37, 2.96], [0.0, 4.47, 3.26], [1.27, 2.5, 4.22], [0.0, 0.44, 5.03], [1.27, 4.57, 5.58], [0.0, 2.52, 6.41], [1.26, 0.45, 7.16], [-0.0, 4.58, 7.82], [1.26, 2.52, 8.6], [0.0, 0.45, 9.33], [1.26, 4.58, 10.03], [-0.0, 2.51, 10.78], [1.26, 0.45, 11.52], [-0.0, 4.57, 12.22], [1.26, 2.51, 12.99], [-0.01, 0.45, 13.71], [1.25, 4.57, 14.41], [0.0, 2.51, 15.21], [1.26, 0.45, 15.89], [0.01, 4.57, 16.6], [1.25, 2.58, 17.49], [-0.02, 0.44, 18.03], [-0.02, 2.46, 19.7], [1.25, 0.37, 20.13], [1.24, 4.54, 19.96], [1.27, 2.12, 21.97], [0.04, 5.99, 22.08], [0.01, 3.84, 23.28], [1.25, 5.85, 24.18], [0.0, 1.72, 24.53], [1.25, 3.73, 25.48], [-0.0, 5.8, 26.28], [1.26, 1.66, 26.85], [-0.0, 3.71, 27.67], [1.26, 5.77, 28.43], [0.0, 1.64, 29.09], [1.26, 3.7, 29.86], [-0.0, 5.76, 30.6], [1.26, 1.63, 31.3], [0.0, 3.69, 32.05], [1.26, 5.75, 32.78], [0.0, 1.62, 33.49], [1.26, 3.68, 34.24], [0.0, 5.75, 34.96], [1.26, 1.62, 35.67], [0.0, 3.68, 36.45], [1.27, 5.74, 37.14], [0.0, 1.61, 37.85], [1.27, 3.67, 38.68], [0.0, 5.72, 39.3], [1.27, 1.61, 40.01], [0.0, 8.52, 2.03], [1.27, 6.56, 2.96], [0.0, 10.67, 3.26], [1.27, 8.69, 4.22], [0.0, 6.63, 5.03], [1.27, 10.76, 5.58], [0.0, 8.72, 6.41], [1.26, 6.64, 7.17], [0.0, 10.77, 7.82], [1.26, 8.71, 8.6], [-0.0, 6.64, 9.33], [1.26, 10.77, 10.03], [-0.0, 8.71, 10.78], [1.26, 6.64, 11.51], [-0.0, 10.77, 12.23], [1.26, 8.71, 12.98], [-0.0, 6.64, 13.69], [1.26, 10.77, 14.42], [-0.01, 8.7, 15.17], [1.25, 6.64, 15.87], [-0.02, 10.75, 16.59], [1.26, 8.69, 17.39], [0.02, 6.62, 18.05], [1.25, 10.76, 18.73], [-0.04, 8.8, 19.61], [1.26, 6.89, 20.18], [1.27, 10.34, 21.15], [1.25, 8.13, 22.37], [0.0, 12.29, 22.14], [-0.02, 10.05, 23.31], [1.26, 12.02, 24.19], [-0.01, 7.92, 24.63], [1.26, 9.92, 25.5], [-0.01, 11.98, 26.26], [1.26, 7.85, 26.88], [-0.0, 9.9, 27.68], [1.26, 11.97, 28.41], [-0.0, 7.84, 29.1], [1.26, 9.89, 29.86], [0.0, 11.96, 30.59], [1.26, 7.83, 31.3], [0.0, 9.88, 32.05], [1.26, 11.95, 32.78], [0.0, 7.82, 33.49], [1.26, 9.88, 34.24], [0.0, 11.94, 34.96], [1.27, 7.81, 35.67], [0.0, 9.87, 36.45], [1.27, 11.93, 37.14], [0.0, 7.81, 37.85], [1.27, 9.86, 38.68], [0.0, 11.92, 39.3], [1.27, 7.8, 40.01], [2.53, 8.52, 2.03], [3.79, 6.56, 2.96], [2.53, 10.67, 3.26], [3.8, 8.69, 4.22], [2.53, 6.63, 5.03], [3.79, 10.76, 5.58], [2.53, 8.72, 6.41], [3.79, 6.64, 7.16], [2.53, 10.77, 7.82], [3.79, 8.71, 8.6], [2.53, 6.64, 9.33], [3.79, 10.77, 10.03], [2.53, 8.71, 10.79], [3.79, 6.64, 11.51], [2.52, 10.77, 12.23], [3.79, 8.7, 12.98], [2.52, 6.64, 13.69], [3.79, 10.76, 14.41], [2.52, 8.7, 15.17], [3.77, 6.63, 15.88], [2.53, 10.75, 16.59], [3.79, 8.69, 17.39], [2.49, 6.62, 18.04], [3.88, 10.74, 18.74], [2.56, 8.8, 19.63], [3.75, 6.58, 20.14], [3.85, 10.36, 21.12], [3.77, 8.16, 22.19], [2.51, 12.27, 22.13], [2.55, 10.05, 23.3], [3.81, 12.04, 24.16], [2.53, 7.92, 24.61], [3.8, 9.92, 25.48], [2.54, 11.99, 26.26], [3.8, 7.86, 26.86], [2.53, 9.9, 27.67], [3.79, 11.97, 28.42], [2.53, 7.84, 29.1], [3.79, 9.89, 29.86], [2.53, 11.96, 30.59], [3.79, 7.82, 31.3], [2.53, 9.88, 32.05], [3.79, 11.95, 32.78], [2.53, 7.82, 33.49], [3.79, 9.88, 34.24], [2.53, 11.94, 34.96], [3.8, 7.81, 35.67], [2.53, 9.87, 36.45], [3.79, 11.93, 37.14], [2.53, 7.81, 37.85], [3.8, 9.86, 38.68], [2.53, 11.92, 39.3], [3.8, 7.8, 40.01], [-1.34, 10.33, 21.13]]}, "notes_on_the_results": {"doubts": ["For Al as an interstitial, or on a site beside an interstitial Cu atom, at the boundary: at its highest point along [11-1] the two sides have sheared by 0.4 Å, which one defect couldn't do to a wide boundary, so that barrier may depend on the cell's width."]}, "run_times": ["search for forms and paths on the learned potential PET-MAD, 19 runs (107 to 233 atoms): 2 to 5,005 s each on 8 vCPUs (AMD EPYC, Intel Xeon).", "search for forms and paths on the learned potential PET-MAD, 2 runs (231 to 233 atoms): 4,166 to 12,264 s each on 16 vCPUs (AMD EPYC, Intel Xeon).", "r²SCAN relaxations of forms, paths and saddles in the DFT code, 97 runs (231 to 233 atoms): 58 to 5,541 s each on 16 vCPUs (AMD EPYC, Intel Xeon).", "r²SCAN single point, with a search for lower electronic states, in the DFT code, 31 runs (107 to 233 atoms): 43 to 133 s each on one H100.", "PBEsol stresses of the perfect crystal, for its lattice, in the DFT code (1 atoms): 4 s on 16 vCPUs (AMD EPYC).", "PBEsol single point, with a search for lower electronic states, in the DFT code, 13 runs (231 to 233 atoms): 43 to 51 s each on one H100.", "RPBE stresses of the perfect crystal, for its lattice, in the DFT code (1 atoms): 5 s on 16 vCPUs (AMD EPYC).", "RPBE single point, with a search for lower electronic states, in the DFT code, 13 runs (231 to 233 atoms): 44 to 54 s each on one H100.", "r²SCAN single point, with a search for lower electronic states, in the DFT code, 5 runs (107 to 232 atoms): 30 to 110 s each on one H200.", "PBEsol single point, with a search for lower electronic states, in the DFT code (232 atoms): 45 s on one H200.", "RPBE single point, with a search for lower electronic states, in the DFT code (232 atoms): 41 s on one H200.", "r²SCAN relaxations of forms, paths and saddles in the DFT code, 8 runs (107 to 108 atoms): 97 to 443 s each on 8 vCPUs (AMD EPYC).", "PBEsol single point, with a search for lower electronic states, in the DFT code, 5 runs (107 to 108 atoms): 311 to 351 s each on 8 vCPUs (AMD EPYC).", "RPBE single point, with a search for lower electronic states, in the DFT code, 5 runs (107 to 108 atoms): 339 to 349 s each on 8 vCPUs (AMD EPYC).", "r²SCAN single point, with a search for lower electronic states, in the DFT code (108 atoms): 371 s on 16 vCPUs (AMD EPYC)."]}